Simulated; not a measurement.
{"formula": "CeNiRhSi2", "space_group": "P4/nmm", "property": "magnetic ground state among collinear orders", "method": {"name": "r²SCAN", "program": "dft", "known_error": "On compounds of Ce, Yb and the actinides in our tests, it told rightly whether a magnet has a net moment or is an antiferromagnet in 29 of 41, and gave moments to 30 of 43 that have no magnetic order. Its competing phases and elements may have used any of our builds. Put on one zero, their energies agreed within 0.13 meV per atom in nine of ten, but about one magnetic run in fifty ended in another state."}, "notes": ["The moments are spins alone, and a site's is that within a sphere whose radius is about 0.4 of its atom's shortest bond.", "r²SCAN leaves the 4f electron of trivalent Ce at the Fermi level, which can make an insulator a metal. A partly filled 4f shell has several states in r²SCAN, and a calculation can end in one that is up to 0.1 eV per atom above the lowest.", "r²SCAN can give a metal moments that are too large, or that the real one lacks, and can choose the wrong order.", "The moment on Ce is the spin alone, without the orbital moment, which opposes the spin and is usually larger."], "caution": "Some of these results are doubtful; see the notes after them.", "values": {"magnetic_order": "antiferromagnetic", "kind_of_order_is_decided_in_this_method": true, "net_moment_μB_per_formula_unit": 0.0, "site_moments_μB": {"Ce": [0.69, -0.69], "Rh": [0.03, -0.03, 0.0]}, "list_of_orders": [{"order": "the ground state's order (spins opposed in half of the Ce–Ce pairs at 4.07 Å, 3/4 at 5.43 Å, half at 5.76 Å and 1/4 at 5.80 Å)", "energy_meV_per_magnetic_atom": -7.4}, {"order": "spins opposed in half of the Ce–Ce pairs at 4.07 Å, half at 5.43 Å, all at 5.76 Å and half at 5.80 Å", "energy_meV_per_magnetic_atom": -5.8}, {"order": "spins opposed in none of the Ce–Ce pairs at 4.07 Å, all at 5.43 Å, none at 5.76 Å and none at 5.80 Å", "energy_meV_per_magnetic_atom": -3.3}, {"order": "spins opposed in all of the Ce–Ce pairs at 4.07 Å, half at 5.43 Å, none at 5.76 Å and half at 5.80 Å", "energy_meV_per_magnetic_atom": -1.6}, {"order": "parallel spins", "energy_meV_per_magnetic_atom": 0}]}, "structure": {"origin_choice": 2, "cell": {"a": 4.07, "c": 9.644}, "sites": [["Ce", "2c", 0.25, 0.25, 0.2607], ["Ni", "2c", 0.25, 0.25, 0.6196], ["Rh", "2a", 0.75, 0.25, 0], ["Si", "2b", 0.75, 0.25, 0.5], ["Si", "2c", 0.25, 0.25, 0.865]], "relaxed_in": "r²SCAN", "starting_structure": "a guess, made by putting other elements into another crystal's structure, and relaxing or resizing it with learned potentials"}, "ground_state": {"method": "r²SCAN", "program": "dft", "energy_above_hull_meV_per_atom": 0}, "notes_on_the_results": {"notes": ["By their coarse meshes of k-points, the list's energies can be several meV off.", "Spins are opposed in half of the Ce–Ce pairs at 4.07 Å and in 3/4 at 5.44 Å.", "This is the lowest state found from eight collinear starts. The list's distances and energies, per Ce, are from rougher runs with fewer k-points, on the structure relaxed from parallel spins. With the two compared states relaxed and with the full k-points, this state lies 7.3 meV per Ce below parallel spins. The list leaves out further states, from +7.3 up."]}}